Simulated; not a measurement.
{"formula": "Sr3As2O", "space_group": "Pbam", "property": "band gap", "method": {"name": "HSE06, without phonons or spin–orbit coupling, but for the values that name the coupling", "program": "dft", "known_error": "In our tests on 150 semiconductors to which it gave 1 to 4 eV, HSE06 missed the measured gap by 0.3 eV on average, and was up to about 1 eV too narrow in ionic ones."}, "notes": ["HSE06's band edges were sought on its k-mesh, at points where the ground state's bands lie at or near their edges, and where its own levels pointed to a narrower gap. So a place that symmetry doesn't fix is usually taken from those bands, and is only rough.", "Coordinates of k are in the reciprocal axes of the conventional cell."], "structure": {"cell": {"a": 11.026, "b": 11.139, "c": 4.761}, "sites": [["Sr", "4g", 0.0162, 0.1781, 0], ["Sr", "4g", 0.1812, 0.5078, 0], ["Sr", "4h", 0.2452, 0.7425, 0.5], ["As", "4h", 0.0095, 0.3889, 0.5], ["As", "4h", 0.1112, 0.984, 0.5], ["O", "4g", 0.2366, 0.2137, 0]], "relaxed_in": "r²SCAN+rVV10", "starting_structure": "a guess, made by putting other elements into a known structure and scaling its cell"}, "values": {"band_gap_eV": 1.34, "gap_type": "indirect", "valence_top_at": "Γ", "conduction_bottom_at": "near k = (0.27, 0.5, 0)", "least_direct_gap_eV": 1.53, "least_direct_gap_at": "Γ", "band_gap_with_spin_orbit_eV": 1.32}, "ground_state": {"method": "r²SCAN+rVV10", "program": "dft", "energy_above_hull_meV_per_atom": 31, "band_gap_eV": 0.93, "magnetic_order": "none"}, "notes_on_the_results": {"notes": ["The gap with spin–orbit coupling is HSE06's, less the 0.02 eV that the coupling takes from the gap in r²SCAN on this structure."]}, "run_times": {"this_property": ["HSE06 single point with band energies (24 atoms, 32 k-points, bands at 2 k-points): 43 s on 32 vCPUs (AMD EPYC).", "r²SCAN single point (24 atoms, 16 k-points): 20 s on 4 vCPUs (AMD EPYC).", "r²SCAN single point (24 atoms, 72 k-points): 13 s on 16 vCPUs (AMD EPYC).", "r²SCAN single point with band energies, 2 runs (24 atoms, 16 k-points): 11 s (bands at 24 k-points) and 28 s (bands at 55 k-points) on 16 vCPUs (AMD EPYC).", "r²SCAN single point with band energies, 3 runs (24 atoms, 16 k-points): from 19 s (bands at 5 k-points) to 22 s (bands at 7 k-points) on 4 vCPUs (AMD EPYC), summing to 63 s.", "r²SCAN+SOC single point with band energies (24 atoms, 16 k-points, with a search for the band edges over many further k-points): 39 s on 16 vCPUs (AMD EPYC).", "Together these used 53 vCPU-minutes.", "Of these, the runs added for a study of the band edges with spin–orbit coupling (methods run: r²SCAN, r²SCAN+SOC) used 30 vCPU-minutes.", "A calculation may also rest on runs that weren't added for it."]}}